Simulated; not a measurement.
{"formula": "Ba4Si2Te5Se3", "space_group": "P1", "property": "infrared spectrum", "method": {"name": "r²SCAN+rVV10, from the harmonic vibrations at Γ and the Born charges, with the response to a field in r²SCAN", "program": "dft", "known_error": "In our tests of r²SCAN on 200 measured infrared and Raman lines of 41 crystals, half of the frequencies were within 1.6% and nine in ten within 7%, soft ones worst, but no intensity was compared with a measurement."}, "notes": ["By symmetry, the optical modes are 39A, seen in both Raman and infrared spectra.", "Only a few kinds of bond are examined in naming a mode's motion, so it may also stretch others.", "The lines are at their harmonic, transverse frequencies. Stability away from Γ wasn't calculated. Intensities are areas, averaged over directions and for a mole of the formula as it's written. A relative one has the largest as 100. Only the main shares of the kinetic energy are given.", "The values leave out spin–orbit coupling.", "The remaining notes are on the crystal's structure and ground state.", "The gap in r²SCAN+rVV10 is typically 20 to 30% too narrow, by our tests.", "With spin–orbit coupling a gap in r²SCAN+rVV10 is usually too narrow, so it needn't be nearer the real one than the gap without."], "values": {"infrared_active_lines": 39, "strongest_line_cm-1": 366, "its_intensity_km_per_mol": 526, "total_intensity_km_per_mol": 2650, "highest_polar_longitudinal_frequency_cm-1": 416, "lines": [{"frequency_cm-1": 35, "symmetry": "A", "relative_intensity": 0, "raman_active": true, "kinetic_energy": "Te 44%, Ba 44%"}, {"frequency_cm-1": 42, "symmetry": "A", "relative_intensity": 11, "raman_active": true, "kinetic_energy": "Te 60%, Ba 32%"}, {"frequency_cm-1": 47, "symmetry": "A", "relative_intensity": 0, "raman_active": true, "kinetic_energy": "Te 59%, Ba 35%"}, {"frequency_cm-1": 49, "symmetry": "A", "relative_intensity": 8, "raman_active": true, "kinetic_energy": "Te 64%, Ba 30%"}, {"frequency_cm-1": 54, "symmetry": "A", "relative_intensity": 0, "raman_active": true, "kinetic_energy": "Ba 47%, Te 40%"}, {"frequency_cm-1": 57, "symmetry": "A", "relative_intensity": 4, "raman_active": true, "kinetic_energy": "Te 50%, Ba 42%"}, {"frequency_cm-1": 57, "symmetry": "A", "relative_intensity": 2, "raman_active": true, "kinetic_energy": "Te 54%, Ba 34%"}, {"frequency_cm-1": 59, "symmetry": "A", "relative_intensity": 2, "raman_active": true, "kinetic_energy": "Te 43%, Ba 42%"}, {"frequency_cm-1": 61, "symmetry": "A", "relative_intensity": 0, "raman_active": true, "kinetic_energy": "Ba 54%, Te 42%"}, {"frequency_cm-1": 64, "symmetry": "A", "relative_intensity": 2, "raman_active": true, "kinetic_energy": "Te 69%, Ba 25%"}, {"frequency_cm-1": 67, "symmetry": "A", "relative_intensity": 2, "raman_active": true, "kinetic_energy": "Te 53%, Ba 44%"}, {"frequency_cm-1": 72, "symmetry": "A", "relative_intensity": 1, "raman_active": true, "kinetic_energy": "Ba 66%, Te 28%"}, {"frequency_cm-1": 76, "symmetry": "A", "relative_intensity": 5, "raman_active": true, "kinetic_energy": "Ba 56%, Te 30%"}, {"frequency_cm-1": 78, "symmetry": "A", "relative_intensity": 4, "raman_active": true, "kinetic_energy": "Te 50%, Ba 38%"}, {"frequency_cm-1": 80, "symmetry": "A", "relative_intensity": 4, "raman_active": true, "kinetic_energy": "Ba 43%, Te 41%"}, {"frequency_cm-1": 84, "symmetry": "A", "relative_intensity": 2, "raman_active": true, "kinetic_energy": "Ba 51%, Te 32%"}, {"frequency_cm-1": 87, "symmetry": "A", "relative_intensity": 6, "raman_active": true, "kinetic_energy": "Ba 46%, Se 26%, Te 24%"}, {"frequency_cm-1": 88, "symmetry": "A", "relative_intensity": 34, "raman_active": true, "kinetic_energy": "Ba 46%, Te 36%, Se 15%"}, {"frequency_cm-1": 92, "symmetry": "A", "relative_intensity": 31, "raman_active": true, "kinetic_energy": "Te 47%, Ba 40%"}, {"frequency_cm-1": 94, "symmetry": "A", "relative_intensity": 6, "raman_active": true, "kinetic_energy": "Se 34%, Ba 32%, Te 29%"}, {"frequency_cm-1": 98, "symmetry": "A", "relative_intensity": 5, "raman_active": true, "kinetic_energy": "Te 51%, Se 28%"}, {"frequency_cm-1": 100, "symmetry": "A", "relative_intensity": 9, "raman_active": true, "kinetic_energy": "Te 53%, Se 23%, Ba 21%"}, {"frequency_cm-1": 102, "symmetry": "A", "relative_intensity": 13, "raman_active": true, "kinetic_energy": "Te 37%, Se 35%, Ba 27%"}, {"frequency_cm-1": 106, "symmetry": "A", "relative_intensity": 14, "raman_active": true, "kinetic_energy": "Ba 48%, Te 26%, Se 23%"}, {"frequency_cm-1": 107, "symmetry": "A", "relative_intensity": 4, "raman_active": true, "kinetic_energy": "Ba 62%, Se 22%"}, {"frequency_cm-1": 115, "symmetry": "A", "relative_intensity": 10, "raman_active": true, "kinetic_energy": "Se 78%", "motion": "bends SiTe₂Se₂ groups"}, {"frequency_cm-1": 117, "symmetry": "A", "relative_intensity": 2, "raman_active": true, "kinetic_energy": "Se 61%, Te 21%, Ba 19%", "motion": "bends SiTe₂Se₂ groups"}, {"frequency_cm-1": 131, "symmetry": "A", "relative_intensity": 11, "raman_active": true, "kinetic_energy": "Se 44%, Te 40%, Ba 16%", "motion": "bends SiTe₃Se groups"}, {"frequency_cm-1": 138, "symmetry": "A", "relative_intensity": 3, "raman_active": true, "kinetic_energy": "Se 50%, Te 42%"}, {"frequency_cm-1": 141, "symmetry": "A", "relative_intensity": 6, "raman_active": true, "kinetic_energy": "Se 51%, Te 34%"}, {"frequency_cm-1": 149, "symmetry": "A", "relative_intensity": 4, "raman_active": true, "kinetic_energy": "Se 59%, Te 35%", "motion": "bends SiTe₂Se₂ groups"}, {"frequency_cm-1": 177, "symmetry": "A", "relative_intensity": 4, "raman_active": true, "kinetic_energy": "Te 57%, Se 38%", "motion": "stretches Si–Te symmetrically"}, {"frequency_cm-1": 193, "symmetry": "A", "relative_intensity": 3, "raman_active": true, "kinetic_energy": "Se 69%, Te 24%", "motion": "stretches Si–Te symmetrically"}, {"frequency_cm-1": 356, "symmetry": "A", "relative_intensity": 12, "raman_active": true, "kinetic_energy": "Si 90%", "motion": "stretches Si–Te antisymmetrically"}, {"frequency_cm-1": 366, "symmetry": "A", "relative_intensity": 100, "raman_active": true, "kinetic_energy": "Si 90%", "motion": "stretches Si–Te antisymmetrically"}, {"frequency_cm-1": 366, "symmetry": "A", "relative_intensity": 61, "raman_active": true, "kinetic_energy": "Si 89%", "motion": "stretches Si–Te antisymmetrically"}, {"frequency_cm-1": 396, "symmetry": "A", "relative_intensity": 37, "raman_active": true, "kinetic_energy": "Si 83%", "motion": "stretches Si–Se"}, {"frequency_cm-1": 408, "symmetry": "A", "relative_intensity": 47, "raman_active": true, "kinetic_energy": "Si 81%, Se 18%", "motion": "stretches Si–Se"}, {"frequency_cm-1": 410, "symmetry": "A", "relative_intensity": 35, "raman_active": true, "kinetic_energy": "Si 81%, Se 18%", "motion": "stretches Si–Se antisymmetrically"}]}, "structure": {"cell": {"a": 7.277, "b": 7.364, "c": 9.447, "alpha": 71.27, "beta": 89.91, "gamma": 89.97}, "sites": [["Ba", "1a", 0, 0, 0], ["Ba", "1a", 0.0003, 0.9572, 0.5092], ["Ba", "1a", 0.4804, 0.4639, 0.3772], ["Ba", "1a", 0.4864, 0.4251, 0.9035], ["Si", "1a", 0.487, 0.0049, 0.7416], ["Si", "1a", 0.9902, 0.4149, 0.1545], ["Te", "1a", 0.4928, 0.8086, 0.5677], ["Te", "1a", 0.494, 0.8429, 0.0202], ["Te", "1a", 0.754, 0.2279, 0.6791], ["Te", "1a", 0.9918, 0.6124, 0.3273], ["Te", "1a", 0.9946, 0.5866, 0.8785], ["Se", "1a", 0.2387, 0.216, 0.2095], ["Se", "1a", 0.2412, 0.2033, 0.6866], ["Se", "1a", 0.7433, 0.2169, 0.2097]], "relaxed_in": "r²SCAN+rVV10", "starting_structure": "a guess, made by putting other elements into another crystal's structure, and relaxing or resizing it with learned potentials"}, "ground_state": {"method": "r²SCAN+rVV10", "program": "dft", "energy_above_hull_meV_per_atom": 7, "magnetic_order": "none"}, "notes_on_the_results": {"notes": ["The Born charges, as means over directions and each element's atoms, are 2.72 for Ba, 2.29 for Si, −1.94 for Te and −1.92 for Se. A line's dipole needn't follow from the mean Born charges, since their principal values run from 2.10 to 3.42 for Ba, from 1.94 to 2.91 for Si and from −3.11 to −1.48 for Te."]}, "run_times": {"this_property": ["r²SCAN+rVV10 finite-difference Γ-point phonons with their ground state (14 atoms, 36 k-points): 13 min on 16 vCPUs (Intel Xeon).", "r²SCAN DFPT permittivity and Born charges with their ground state (14 atoms, 36 k-points, 80-point k-mesh for the density and further k-points of its own for the field's response): 3.8 min on 16 vCPUs (Intel Xeon).", "Together these used 4.5 vCPU-hours."]}}